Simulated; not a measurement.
{"subject": "Diffusion of the Si vacancy along the (114)[1-10] symmetric tilt boundary of MoSi2 (C11b)", "series": ["Vacancies, alone or with a guest, diffusing along the (114)[1-10] symmetric tilt boundary of MoSi2 (C11b), in which the moving element changes", "Diffusion of the Si vacancy along grain boundaries of MoSi2 (C11b), in which the boundary changes"], "method": "Plane-wave PAW r²SCAN, at a cutoff of 450 eV, with no spin–orbit coupling, zero-point energy, tunnelling or entropy. The periodic cell has 144 sites and one defect, 9.1 Å from its images. Its size is fixed, as are the atoms at its second boundary, 12.0 Å away. The perfect crystal's cell has 81 sites, and meshes that are about as dense. The perfect crystal's lowest form was also relaxed in r²SCAN in a cell of 432 sites. That changes its lowest energy by -0.51 eV in r²SCAN, -0.42 eV in PBEsol and -0.42 eV in RPBE, and the segregation energies count from there. The perfect crystal's barriers are still the smaller cell's. A learned potential proposed the defect's forms and the hops between them, some of several atoms at once, within about 4.5 Å of the boundary. An optimiser of ours then relaxed on r²SCAN's forces the forms that might be lowest, and the forms and saddles of the lowest routes, aiming at 0.03 eV/Å, on 4 k-points and with a Gaussian smearing of 0.25 eV. Those runs had no spin. Hops in which atoms pass from site to site in a ring round the cell, or that take an antisite about half its width from the rest of the defect, were left out. Each relaxed hop was traced from end to end, in steps that move no atom by more than about 1 Å, so a short one may have no points but its ends and its top. No frequencies were calculated. Each energy is a single point on 29 k-points, with a search for lower electronic states, extrapolated from a smearing of 0.15 eV. There the program solves a few k-points and interpolates to the rest, and the search's trials take a coarser mesh. The other methods are such single points on r²SCAN's deciding structures, on 29 k-points, scaled to their own volume of MoSi2: PBEsol (300 eV, lengths × 0.9978) and RPBE (300 eV, lengths × 1.0101). Lengths, charges and moments are r²SCAN's. A route is a chain of hops that carries the defect on without end, at least partly along the named direction, and its migration barrier is its highest point over that defect's lowest form. Either element could hop into the vacancy, making antisites near it (up to three in the search's starts), so the defect is any such group that lacks one Si atom, and it travels whole. Routes that need a second vacancy are left out. The clean boundary has the crystal's composition, and a strongly bound defect may mean that a real one doesn't. Each migration barrier counts from the lowest state in its own cell, so where the boundary binds the mover it can have a higher one than the crystal and still carry more.", "known_errors": "In random cases without a gap, a second search, twice as hard and on another potential, changed the easiest direction's value by 0.03 eV on average (2% of the mean value), and by over 0.1 eV in 4 of 32, and the other direction's by 0.02 eV on average (1% of the mean value), and by over 0.1 eV in 3 of 32. In tests, mostly of metals' grain boundaries, a new search in a cell of about twice the area changed the easiest direction's value by 0.15 eV on average (8% of the mean value), and by over 0.1 eV in 7 of 12, and the other direction's by 0.13 eV on average (6% of the mean value), and by over 0.1 eV in 3 of 11. One ordered boundary or interface at 0 K isn't a real one, which is more disordered and has many routes. In MoSi2 and WSi2 a defect's energy can converge slowly with the cell's size. So a weak binding's sign may differ at a lower coverage. ", "lab_check": "Too few measurements could be compared to pass or fail our migration barriers in conducting compounds. The mean error of r²SCAN was 1.56 eV for 3 loosely measured activation energies of guests in films of TiN (205% of their size, with all of ours too high). Such measurements disagree widely, and a film may have open gaps between its grains.", "clean_boundary": {"method": "r²SCAN", "crystal": "C11b", "disorientation_deg": 81.73, "energy_J_m2": 1.927, "excess_volume_A": 0.18, "work_of_separation_J_m2": 3.55, "roomiest_hole_radius_A": 2.0, "roomiest_hole_radius_in_the_bulk_A": 1.73, "repeat_in_coincidence_cells": 1, "found_by": "A search of 1,201 trials on interatomic potentials, ranked by the learned PET-MAD, varied the grains' slide, the boundary's number of atoms and its repeat, at the crystal's composition. r²SCAN relaxed the lowest candidates, and this is the lowest of those that ended soundly, or the simplest that ties with it."}, "in_the_perfect_crystal": [{"defect": "the Si vacancy", "searched": {"PET-MAD": {"starts": 283, "forms": 243, "paths": 24}, "r²SCAN": {"forms": 8, "paths": 1}}, "forms": [{"form": "A", "emptiest_Si_site_before_it_was_emptied": {"neighbours_A": {"Si": [2.58, 2.63, 2.63, 2.63, 2.63, 3.2, 3.2, 3.2, 3.2], "Mo": [2.6, 2.6, 2.6, 2.6, 2.62]}, "next_atom_beyond_those_A": 4.11, "Voronoi_volume_A3": 13.4}, "nearest_atom_to_that_site_now_A": 2.46, "over_the_lowest_form_eV": {"r²SCAN": 0.0}}, {"form": "B", "antisites": ["Mo on Si, 2.6 Å from the empty site"], "element_of_the_empty_site": "Mo", "emptiest_Mo_site_before_it_was_emptied": {"neighbours_A": {"Si": [2.6, 2.6, 2.6, 2.6, 2.6, 2.6, 2.6, 2.6, 2.62, 2.62], "Mo": [3.2, 3.2, 3.2, 3.2]}, "next_atom_beyond_those_A": 4.14, "Voronoi_volume_A3": 13.3}, "nearest_atom_to_that_site_now_A": 2.0, "over_the_lowest_form_eV": {"r²SCAN": 3.05}}, {"form": "C", "antisites": ["Si on Mo, 2.6 Å from the empty site"], "atoms_between_sites": ["Mo"], "element_of_the_empty_site": "Si", "emptiest_Si_site_before_it_was_emptied": {"neighbours_A": {"Si": [2.58, 2.63, 2.63, 2.63, 2.63, 3.2, 3.2, 3.2, 3.2], "Mo": [2.6, 2.6, 2.6, 2.6, 2.62]}, "next_atom_beyond_those_A": 4.11, "Voronoi_volume_A3": 13.4}, "nearest_atom_to_that_site_now_A": 1.92, "host_atoms_well_off_their_sites": 1, "over_the_lowest_form_eV": {"r²SCAN": 3.39}}, {"form": "D", "antisites": ["Si on Mo, 2.6 Å from the empty site"], "atoms_between_sites": ["Mo"], "element_of_the_empty_site": "Si", "emptiest_Si_site_before_it_was_emptied": {"neighbours_A": {"Si": [2.58, 2.63, 2.63, 2.63, 2.63, 3.2, 3.2, 3.2, 3.2], "Mo": [2.6, 2.6, 2.6, 2.6, 2.62]}, "next_atom_beyond_those_A": 4.11, "Voronoi_volume_A3": 13.4}, "nearest_atom_to_that_site_now_A": 1.8, "host_atoms_well_off_their_sites": 1, "over_the_lowest_form_eV": {"r²SCAN": 4.11}}, {"form": "E", "antisites": ["Si on Mo, 2.6 Å from the empty site"], "atoms_between_sites": ["Mo"], "element_of_the_empty_site": "Si", "emptiest_Si_site_before_it_was_emptied": {"neighbours_A": {"Si": [2.58, 2.63, 2.63, 2.63, 2.63, 3.2, 3.2, 3.2, 3.2], "Mo": [2.6, 2.6, 2.6, 2.6, 2.62]}, "next_atom_beyond_those_A": 4.11, "Voronoi_volume_A3": 13.4}, "nearest_atom_to_that_site_now_A": 1.94, "over_the_lowest_form_eV": {"r²SCAN": 4.12}}, {"form": "F", "antisites": ["Si on Mo, 2.6 Å from the empty site"], "atoms_between_sites": ["Mo"], "element_of_the_empty_site": "Si", "emptiest_Si_site_before_it_was_emptied": {"neighbours_A": {"Si": [2.58, 2.63, 2.63, 2.63, 2.63, 3.2, 3.2, 3.2, 3.2], "Mo": [2.6, 2.6, 2.6, 2.6, 2.62]}, "next_atom_beyond_those_A": 4.11, "Voronoi_volume_A3": 13.4}, "nearest_atom_to_that_site_now_A": 2.16, "over_the_lowest_form_eV": {"r²SCAN": 4.24}}, {"form": "G", "antisites": ["Mo on Si, 3.2 Å from the empty site", "Si on Mo, 2.6 Å from the empty site"], "element_of_the_empty_site": "Si", "emptiest_Si_site_before_it_was_emptied": {"neighbours_A": {"Si": [2.58, 2.63, 2.63, 2.63, 2.63, 3.2, 3.2, 3.2, 3.2], "Mo": [2.6, 2.6, 2.6, 2.6, 2.62]}, "next_atom_beyond_those_A": 4.11, "Voronoi_volume_A3": 13.4}, "nearest_atom_to_that_site_now_A": 2.5, "over_the_lowest_form_eV": {"r²SCAN": 4.43}}], "main_hops": [{"hop": 1, "between_forms": ["A", "A"], "atoms_that_move_A": [["Si", 2.36]], "Si_at_the_top": {"neighbours_A": {"Mo": [2.36, 2.36], "Si": [2.53, 2.53, 2.66, 2.66]}, "next_atom_beyond_those_A": 3.14, "Voronoi_volume_A3": 16.4, "Bader_charge_e": 0.08}, "top_over_its_two_ends_eV": {"r²SCAN": [0.58, 0.58]}, "top_over_the_lowest_form_eV": {"r²SCAN": 0.58}}], "lowest_route_in_any_direction": {"hops_in_a_repeat": 2, "repeat_A": 3.2, "highest_hop": 1, "migration_barrier_eV": {"r²SCAN": 0.58, "PBEsol": 0.59, "RPBE": 0.53}}}], "at_the_boundary": [{"defect": "the Si vacancy", "searched": {"PET-MAD": {"starts": 795, "forms": 265, "paths": 147}, "r²SCAN": {"forms": 9, "paths": 8, "further_tops_looked_at": 16}}, "forms": [{"form": "A", "emptiest_Si_site_before_it_was_emptied": {"height_A": 0.24, "neighbours_A": {"Si": [2.28, 2.34, 2.5, 2.51, 2.7], "Mo": [2.46, 2.52, 2.66]}, "next_atom_beyond_those_A": 2.99, "Voronoi_volume_A3": 13.2}, "nearest_atom_to_that_site_now_A": 1.59, "host_atoms_well_off_their_sites": 2, "over_the_lowest_form_eV": {"r²SCAN": 0.0}}, {"form": "B", "emptiest_Si_site_before_it_was_emptied": {"height_A": 0.24, "neighbours_A": {"Si": [2.28, 2.34, 2.5, 2.51, 2.7], "Mo": [2.46, 2.52, 2.66]}, "next_atom_beyond_those_A": 2.99, "Voronoi_volume_A3": 13.2}, "nearest_atom_to_that_site_now_A": 1.99, "over_the_lowest_form_eV": {"r²SCAN": 0.03}}, {"form": "C", "emptiest_Si_site_before_it_was_emptied": {"height_A": 0.24, "neighbours_A": {"Si": [2.28, 2.34, 2.5, 2.51, 2.7], "Mo": [2.46, 2.52, 2.66]}, "next_atom_beyond_those_A": 2.99, "Voronoi_volume_A3": 13.2}, "nearest_atom_to_that_site_now_A": 1.65, "host_atoms_well_off_their_sites": 1, "over_the_lowest_form_eV": {"r²SCAN": 0.09}}, {"form": "D", "emptiest_Si_site_before_it_was_emptied": {"height_A": 0.24, "neighbours_A": {"Si": [2.28, 2.34, 2.5, 2.51, 2.7], "Mo": [2.46, 2.52, 2.66]}, "next_atom_beyond_those_A": 2.99, "Voronoi_volume_A3": 13.2}, "nearest_atom_to_that_site_now_A": 1.56, "host_atoms_well_off_their_sites": 4, "over_the_lowest_form_eV": {"r²SCAN": 0.13}}, {"form": "E", "emptiest_Si_site_before_it_was_emptied": {"height_A": 0.24, "neighbours_A": {"Si": [2.28, 2.34, 2.5, 2.51, 2.7], "Mo": [2.46, 2.52, 2.66]}, "next_atom_beyond_those_A": 2.99, "Voronoi_volume_A3": 13.2}, "nearest_atom_to_that_site_now_A": 1.89, "host_atoms_well_off_their_sites": 1, "over_the_lowest_form_eV": {"r²SCAN": 0.16}}, {"form": "F", "emptiest_Si_site_before_it_was_emptied": {"height_A": 0.24, "neighbours_A": {"Si": [2.28, 2.34, 2.5, 2.51, 2.7], "Mo": [2.46, 2.52, 2.66]}, "next_atom_beyond_those_A": 2.99, "Voronoi_volume_A3": 13.2}, "nearest_atom_to_that_site_now_A": 1.74, "host_atoms_well_off_their_sites": 2, "over_the_lowest_form_eV": {"r²SCAN": 0.25}}, {"form": "G", "emptiest_Si_site_before_it_was_emptied": {"height_A": 3.01, "neighbours_A": {"Mo": [2.57, 2.6, 2.61, 2.63, 2.68], "Si": [2.57, 2.63, 2.63, 2.63, 2.64, 3.11, 3.15, 3.18, 3.2]}, "next_atom_beyond_those_A": 4.08, "Voronoi_volume_A3": 13.4}, "nearest_atom_to_that_site_now_A": 2.28, "over_the_lowest_form_eV": {"r²SCAN": 2.0}}], "main_hops": [{"hop": 1, "between_forms": ["E", "B"], "atoms_that_move_A": [["Si", 1.16]], "Si_at_the_top": {"height_A": 0.68, "neighbours_A": {"Si": [2.33, 2.6, 2.66, 2.84, 2.9], "Mo": [2.43, 2.49]}, "next_atom_beyond_those_A": 2.99, "Voronoi_volume_A3": 15.5, "Bader_charge_e": -0.12}, "top_over_its_two_ends_eV": {"r²SCAN": [0.08, 0.21]}, "top_over_the_lowest_form_eV": {"r²SCAN": 0.24}}, {"hop": 2, "between_forms": ["A", "E"], "atoms_that_move_A": [["Si", 1.18]], "Si_at_the_top": {"height_A": 0.32, "neighbours_A": {"Si": [2.34, 2.69, 2.73, 2.78, 2.8], "Mo": [2.43, 2.53]}, "next_atom_beyond_those_A": 3.03, "Voronoi_volume_A3": 15.5, "Bader_charge_e": -0.09}, "top_over_its_two_ends_eV": {"r²SCAN": [0.27, 0.11]}, "top_over_the_lowest_form_eV": {"r²SCAN": 0.27}}, {"hop": 3, "between_forms": ["B", "A"], "atoms_that_move_A": [["Si", 1.53], ["Si", 0.92]], "Si_at_the_top": {"height_A": 0.48, "neighbours_A": {"Si": [2.32, 2.34], "Mo": [2.4, 2.42, 2.44]}, "next_atom_beyond_those_A": 2.7, "Voronoi_volume_A3": 13.4, "Bader_charge_e": -0.17}, "top_over_its_two_ends_eV": {"r²SCAN": [0.37, 0.4]}, "top_over_the_lowest_form_eV": {"r²SCAN": 0.4}}, {"hop": 4, "between_forms": ["B", "G"], "atoms_that_move_A": [["Si", 2.25], ["Si", 1.91]], "Si_at_the_top": {"height_A": 1.56, "neighbours_A": {"Si": [2.27], "Mo": [2.4, 2.46, 2.47, 2.5]}, "next_atom_beyond_those_A": 3.07, "Voronoi_volume_A3": 16.0, "Bader_charge_e": 0.01}, "top_over_its_two_ends_eV": {"r²SCAN": [2.28, 0.32]}, "top_over_the_lowest_form_eV": {"r²SCAN": 2.32}}, {"hop": 5, "between_forms": ["B", "G"], "atoms_that_move_A": [["Si", 2.47], ["Si", 2.31]], "Si_at_the_top": {"height_A": 2.75, "neighbours_A": {"Mo": [2.35, 2.45], "Si": [2.5, 2.59, 2.6, 2.69, 2.78]}, "next_atom_beyond_those_A": 3.01, "Voronoi_volume_A3": 15.8, "Bader_charge_e": 0.08}, "top_over_its_two_ends_eV": {"r²SCAN": [2.43, 0.47]}, "top_over_the_lowest_form_eV": {"r²SCAN": 2.47}}], "lowest_route_along_[1-10]": {"hops_in_a_repeat": 3, "repeat_A": {"[1-10]": 4.53, "[22-1]": 0.0}, "highest_hop": 3, "migration_barrier_eV": {"r²SCAN": 0.4, "PBEsol": 0.27, "RPBE": 0.28}}, "lowest_route_along_[22-1]": {"hops_in_a_repeat": 2, "repeat_A": {"[1-10]": 2.26, "[22-1]": 5.98}, "highest_hop": 5, "migration_barrier_eV": {"r²SCAN": 2.47, "PBEsol": 2.5, "RPBE": 2.31}}}], "result": {"in the perfect crystal": {"migration_barrier_eV": {"r²SCAN": 0.58, "PBEsol": 0.59, "RPBE": 0.53}}, "along [1-10]": {"migration_barrier_eV": {"r²SCAN": 0.4, "PBEsol": 0.27, "RPBE": 0.28}}, "along [22-1]": {"migration_barrier_eV": {"r²SCAN": 2.47, "PBEsol": 2.5, "RPBE": 2.31}}, "segregation_energy_eV_negative_if_bound": {"r²SCAN": -2.02, "PBEsol": -2.13, "RPBE": -1.91}, "easiest_top_over_the_lowest_state_in_the_perfect_crystal_eV": {"r²SCAN": -1.62, "PBEsol": -1.86, "RPBE": -1.63}, "easiest_direction_less_the_perfect_crystal_eV": {"r²SCAN": -0.18, "PBEsol": -0.31, "RPBE": -0.25}, "agreement": "The methods agree on the sign. In r²SCAN, PBEsol and RPBE the migration barrier is lower along the boundary. They span 0.13 eV, or 42% of the largest.", "with_the_segregation_energy_counted": {"about": "That difference plus the segregation energy is the change in the activation energy of the flux that this defect carries, while it's dilute and in equilibrium with the perfect crystal. A strongly bound one soon fills its sites, and then gains less. Another defect may carry more.", "easiest_direction_less_the_perfect_crystal_eV": {"r²SCAN": -2.2, "PBEsol": -2.45, "RPBE": -2.16}, "agreement": "The methods agree on the sign. In r²SCAN, PBEsol and RPBE that flux has a lower activation energy along the boundary. They span 0.29 eV, or 12% of the largest."}, "log10_rates": {"about": "The common logarithm of (kT/h) exp(−E/kT), per second, with that migration barrier as E. The prefactor is assumed, and entropies and correlation are left out, so it may be off by a few powers of ten. It's for a defect that is already there.", "at_100_C": {"easiest direction": {"r²SCAN": 7.5, "PBEsol": 9.2, "RPBE": 9.1, "spread": 1.7}, "perfect crystal": {"r²SCAN": 5.1, "PBEsol": 4.9, "RPBE": 5.7, "spread": 0.8}}, "at_400_C": {"easiest direction": {"r²SCAN": 10.2, "PBEsol": 11.1, "RPBE": 11.1, "spread": 0.9}, "perfect crystal": {"r²SCAN": 8.8, "PBEsol": 8.7, "RPBE": 9.2, "spread": 0.5}}}}, "structures": {"of": "the Si vacancy, at the boundary, relaxed in r²SCAN", "cell_A": [[6.792, -5.9819, 0.0], [6.792, 5.9819, 0.0], [0.0, 0.0, 24.0344]], "boundary_at_z_A": 12.02, "symbols": "Mo Mo Mo Mo Mo Mo Si Si Si Si Si Si Si Si Si Si Si Si Si Si Si Si Si Si Mo Mo Mo Mo Mo Mo Mo Mo Mo Mo Mo Mo Mo Mo Mo Mo Mo Mo Mo Mo Mo Mo Mo Mo Mo Mo Mo Mo Mo Mo Mo Mo Mo Mo Mo Mo Mo Mo Mo Mo Mo Mo Si Si Si Si Si Si Si Si Si Si Si Si Si Si Si Si Si Si Si Si Si Si Si Si Si Si Si Si Si Si Si Si Si Si Si Si Si Si Si Si Si Si Si Si Si Si Si Si Si Si Si Si Si Si Si Si Si Si Si Si Si Si Si Si Si Si Si Si Si Si Si Si Si Si Si Si Si", "lowest_form_A": [[0.06, 5.03, 0.49], [-0.24, 0.86, 22.92], [4.58, 5.03, 0.49], [4.29, 0.86, 22.92], [9.11, 5.03, 0.49], [8.82, 0.86, 22.92], [0.8, 2.63, 0.24], [2.66, 1.52, 0.98], [2.45, 4.25, 1.65], [2.05, 0.12, 22.04], [-0.24, 3.44, 22.35], [2.27, 4.42, 23.31], [5.33, 2.63, 0.24], [7.18, 1.52, 0.98], [6.98, 4.25, 1.65], [6.58, 0.12, 22.04], [4.29, 3.44, 22.35], [6.79, 4.42, 23.31], [9.86, 2.63, 0.24], [11.71, 1.52, 0.98], [11.51, 4.25, 1.65], [11.11, 0.12, 22.04], [8.82, 3.44, 22.35], [11.32, 4.42, 23.31], [0.24, 0.78, 2.07], [2.46, 2.51, 3.52], [0.2, 4.22, 5.0], [-2.07, 5.94, 6.48], [2.45, 1.67, 8.0], [0.16, 3.38, 9.46], [2.45, 5.17, 10.94], [2.24, 0.87, 12.51], [2.08, 5.22, 14.05], [-0.18, 3.43, 15.55], [2.08, 1.75, 16.99], [4.34, 0.04, 18.49], [-0.2, 4.33, 19.98], [2.07, 2.63, 21.42], [4.77, 0.78, 2.07], [6.99, 2.51, 3.52], [4.72, 4.22, 5.0], [2.45, 5.94, 6.49], [6.97, 1.66, 7.97], [4.7, 3.37, 9.45], [7.05, 5.11, 10.94], [6.77, 0.92, 12.48], [6.6, 5.16, 14.05], [4.36, 3.45, 15.52], [6.6, 1.75, 16.99], [8.86, 0.04, 18.48], [4.33, 4.33, 19.98], [6.6, 2.63, 21.43], [9.3, 0.78, 2.07], [11.52, 2.51, 3.52], [9.26, 4.22, 5.0], [6.98, 5.94, 6.49], [11.52, 1.66, 7.99], [9.23, 3.36, 9.37], [11.52, 5.11, 10.92], [11.31, 0.93, 12.52], [11.09, 5.18, 14.08], [8.87, 3.45, 15.52], [11.13, 1.74, 17.01], [13.39, 0.04, 18.48], [8.86, 4.33, 19.98], [11.13, 2.63, 21.43], [0.17, 3.35, 2.57], [0.21, 5.94, 3.02], [2.46, 5.09, 4.06], [0.19, 1.66, 4.5], [2.46, 0.8, 5.53], [2.46, 3.37, 6.0], [0.19, 2.52, 7.02], [0.19, 5.1, 7.48], [2.45, 4.24, 8.53], [0.18, 0.8, 8.94], [0.14, 5.92, 9.99], [2.41, 2.63, 10.54], [0.12, 1.62, 11.29], [0.41, 4.41, 12.08], [0.01, 1.65, 13.66], [2.1, 2.69, 14.44], [2.08, 0.01, 15.01], [-0.18, 0.88, 16.05], [2.07, 4.31, 16.46], [-0.18, 5.18, 17.49], [-0.19, 2.62, 17.96], [2.07, 3.46, 19.0], [2.07, 0.89, 19.47], [-0.2, 1.74, 20.48], [2.06, 5.19, 20.92], [4.7, 3.35, 2.57], [4.74, 5.94, 3.02], [6.99, 5.09, 4.06], [4.72, 1.66, 4.5], [6.98, 0.8, 5.52], [6.98, 3.37, 5.99], [4.71, 2.54, 7.03], [4.71, 5.1, 7.5], [6.97, 4.25, 8.5], [4.7, 0.8, 8.93], [4.73, 5.9, 10.06], [7.04, 2.52, 10.35], [4.49, 1.57, 11.31], [6.0, 3.32, 12.29], [4.11, 4.44, 12.93], [4.37, 1.68, 13.68], [6.66, 2.59, 14.56], [6.59, -0.02, 14.96], [4.35, 0.88, 16.06], [6.6, 4.31, 16.49], [4.33, 5.18, 17.5], [4.33, 2.61, 17.97], [6.6, 3.45, 19.01], [6.6, 0.89, 19.48], [4.33, 1.74, 20.48], [6.59, 5.19, 20.92], [9.22, 3.35, 2.56], [9.26, 5.94, 3.02], [11.52, 5.09, 4.06], [9.25, 1.66, 4.5], [11.51, 0.8, 5.53], [11.51, 3.37, 5.99], [9.24, 2.52, 7.0], [9.24, 5.1, 7.47], [11.5, 4.23, 8.49], [9.25, 0.8, 8.94], [9.25, 5.88, 10.0], [11.4, 2.56, 10.44], [9.16, 1.71, 11.32], [12.05, 3.35, 12.68], [8.9, 4.41, 12.88], [8.94, 1.76, 13.62], [11.09, 2.57, 14.65], [11.15, 0.0, 15.0], [8.86, 0.87, 16.04], [11.15, 4.32, 16.49], [8.87, 5.18, 17.51], [8.86, 2.61, 17.98], [11.13, 3.45, 19.01], [11.12, 0.88, 19.49], [8.86, 1.74, 20.48], [11.12, 5.19, 20.92]], "top_of_the_easiest_route_A": [[0.06, 5.03, 0.49], [-0.24, 0.86, 22.92], [4.58, 5.03, 0.49], [4.29, 0.86, 22.92], [9.11, 5.03, 0.49], [8.82, 0.86, 22.92], [0.8, 2.63, 0.24], [2.66, 1.52, 0.98], [2.45, 4.25, 1.65], [2.05, 0.12, 22.04], [-0.24, 3.44, 22.35], [2.27, 4.42, 23.31], [5.33, 2.63, 0.24], [7.18, 1.52, 0.98], [6.98, 4.25, 1.65], [6.58, 0.12, 22.04], [4.29, 3.44, 22.35], [6.79, 4.42, 23.31], [9.86, 2.63, 0.24], [11.71, 1.52, 0.98], [11.51, 4.25, 1.65], [11.11, 0.12, 22.04], [8.82, 3.44, 22.35], [11.32, 4.42, 23.31], [0.24, 0.78, 2.06], [2.46, 2.51, 3.52], [0.2, 4.22, 5.0], [-2.07, 5.94, 6.47], [2.45, 1.67, 7.99], [0.16, 3.37, 9.45], [2.41, 5.15, 10.96], [2.24, 0.86, 12.52], [2.04, 5.21, 14.05], [-0.18, 3.44, 15.58], [2.08, 1.75, 17.0], [4.33, 0.04, 18.49], [-0.2, 4.33, 19.99], [2.07, 2.63, 21.43], [4.77, 0.78, 2.06], [6.99, 2.51, 3.52], [4.73, 4.22, 5.0], [2.46, 5.93, 6.48], [6.98, 1.66, 7.96], [4.7, 3.37, 9.45], [7.06, 5.12, 10.94], [6.78, 0.92, 12.46], [6.59, 5.18, 14.04], [4.35, 3.45, 15.52], [6.6, 1.75, 17.0], [8.86, 0.05, 18.49], [4.33, 4.33, 19.98], [6.6, 2.63, 21.43], [9.3, 0.78, 2.06], [11.52, 2.51, 3.52], [9.26, 4.22, 4.99], [6.98, 5.94, 6.48], [11.52, 1.65, 7.96], [9.24, 3.36, 9.36], [11.57, 5.12, 10.88], [11.29, 0.92, 12.51], [11.08, 5.18, 14.1], [8.88, 3.45, 15.53], [11.12, 1.74, 17.02], [13.39, 0.04, 18.48], [8.86, 4.33, 19.98], [11.13, 2.63, 21.43], [0.17, 3.35, 2.56], [0.21, 5.94, 3.01], [2.46, 5.08, 4.06], [0.19, 1.66, 4.5], [2.46, 0.8, 5.53], [2.46, 3.37, 6.0], [0.19, 2.52, 7.01], [0.2, 5.09, 7.47], [2.45, 4.23, 8.53], [0.19, 0.8, 8.94], [0.18, 5.92, 9.98], [2.4, 2.62, 10.54], [0.1, 1.65, 11.32], [0.23, 4.36, 12.12], [-0.07, 1.77, 13.62], [2.09, 2.66, 14.47], [2.08, 0.02, 15.01], [-0.18, 0.88, 16.04], [2.08, 4.31, 16.47], [-0.18, 5.18, 17.5], [-0.18, 2.62, 17.98], [2.07, 3.46, 19.01], [2.07, 0.89, 19.48], [-0.2, 1.74, 20.48], [2.06, 5.19, 20.92], [4.7, 3.35, 2.56], [4.74, 5.94, 3.02], [6.99, 5.09, 4.06], [4.72, 1.66, 4.5], [6.99, 0.8, 5.51], [6.99, 3.37, 5.98], [4.72, 2.54, 7.03], [4.71, 5.09, 7.5], [6.97, 4.25, 8.49], [4.71, 0.81, 8.91], [4.71, 5.87, 10.06], [7.04, 2.54, 10.34], [4.49, 1.57, 11.3], [5.99, 3.33, 12.28], [4.07, 4.39, 12.95], [4.37, 1.67, 13.68], [6.66, 2.6, 14.56], [6.58, -0.02, 14.96], [4.34, 0.88, 16.07], [6.6, 4.31, 16.49], [4.33, 5.18, 17.5], [4.33, 2.61, 17.98], [6.59, 3.46, 19.01], [6.59, 0.89, 19.48], [4.33, 1.74, 20.48], [6.58, 5.19, 20.92], [9.22, 3.35, 2.56], [9.27, 5.94, 3.02], [11.52, 5.09, 4.05], [9.25, 1.66, 4.5], [11.51, 0.79, 5.52], [11.52, 3.37, 5.98], [9.25, 2.52, 7.0], [9.24, 5.1, 7.47], [11.5, 4.24, 8.46], [9.25, 0.79, 8.93], [9.26, 5.89, 10.01], [11.46, 2.51, 10.33], [9.13, 1.68, 11.31], [11.3, 3.36, 12.5], [8.84, 4.39, 12.91], [8.93, 1.75, 13.64], [11.18, 2.58, 14.67], [11.14, 0.0, 15.0], [8.86, 0.87, 16.04], [11.14, 4.32, 16.52], [8.86, 5.18, 17.51], [8.86, 2.61, 17.98], [11.12, 3.45, 19.02], [11.12, 0.88, 19.49], [8.86, 1.74, 20.48], [11.11, 5.19, 20.92]]}, "run_times": ["search for forms and paths on the learned potential PET-MAD (143 atoms): 9,157 s on 16 vCPUs (AMD EPYC).", "r²SCAN relaxations of forms, paths and saddles in the DFT code, 28 runs (80 to 143 atoms): 98 to 2,008 s each on 8 vCPUs (AMD EPYC, AMD EPYC 9755, Intel Xeon).", "search for forms and paths on the learned potential PET-MAD, 13 runs (80 to 143 atoms): 2 to 1,062 s each on 8 vCPUs (AMD EPYC, Intel Xeon).", "r²SCAN single point, with a search for lower electronic states, in the DFT code, 12 runs (143 atoms): 489 to 718 s each on 16 vCPUs (AMD EPYC 9755, Intel Xeon 6975P-C, Intel Xeon Platinum 8488C).", "PBEsol stresses of the perfect crystal, for its lattice, in the DFT code (3 atoms): 20 s on 16 vCPUs (AMD EPYC).", "PBEsol single point, with a search for lower electronic states, in the DFT code, 6 runs (143 to 432 atoms): 17 to 35 s each on one H100.", "RPBE stresses of the perfect crystal, for its lattice, in the DFT code (3 atoms): 19 s on 16 vCPUs (AMD EPYC).", "RPBE single point, with a search for lower electronic states, in the DFT code, 6 runs (143 to 432 atoms): 16 to 33 s each on one H100.", "r²SCAN single point, with a search for lower electronic states, in the DFT code (144 atoms): 28 s on one H200.", "PBEsol single point, with a search for lower electronic states, in the DFT code (144 atoms): 20 s on one H200.", "RPBE single point, with a search for lower electronic states, in the DFT code (144 atoms): 15 s on one H200.", "r²SCAN single point, with a search for lower electronic states, in the DFT code, 10 runs (80 to 81 atoms): 217 to 344 s each on 8 vCPUs (AMD EPYC, Intel Xeon).", "PBEsol single point, with a search for lower electronic states, in the DFT code, 4 runs (80 to 81 atoms): 68 to 102 s each on 8 vCPUs (AMD EPYC).", "RPBE single point, with a search for lower electronic states, in the DFT code, 4 runs (80 to 81 atoms): 79 to 99 s each on 8 vCPUs (AMD EPYC).", "r²SCAN relaxation (80 atoms): 115 s on 8 vCPUs (Intel Xeon).", "rev-vdW-DF2 stresses of the perfect crystal, for its lattice, in the DFT code (3 atoms): 36 s on 16 vCPUs (Intel Xeon).", "rev-vdW-DF2 single point, with a search for lower electronic states, in the DFT code, 2 runs (80 to 81 atoms): 86 to 112 s each on 8 vCPUs (AMD EPYC).", "r²SCAN relaxation (431 atoms): 16 s on one H100.", "r²SCAN single point, with a search for lower electronic states, in the DFT code, 2 runs (431 to 432 atoms): 56 to 69 s each on one H100.", "rev-vdW-DF2 single point, with a search for lower electronic states, in the DFT code, 2 runs (431 to 432 atoms): 22 to 34 s each on one H100."]}